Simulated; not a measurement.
{"series": "Pairs of an interstitial O with a defect on a site of Ga in β-Ga2O3, at the charge +2", "what_changes": "the partner", "about": "These values are gathered from the members' own records, and the series may have further members that aren't given here. A pair of members is compared in the methods that have both. The methods disagree on it if two put it in opposite orders, each by more than any stated margin, and it's otherwise too close to tell if one is within that margin. Signs are counted likewise. A percentage is null where the mean size is within the margin. Agreement between methods doesn't show that they're right.", "quantities": [{"quantity": "the relaxation volume with the Fermi level tied to the conduction band's edge, in Å³", "methods_and_checks": ["Plane-wave PAW DFT, from supercells' stresses, with each method on its own lattice. Against measurements, and as a share of their mean size, HSE06 missed the volumes of 12 dopants in Si, Ge, GaAs and diamond by 20% on average, the pressure shifts of 16 levels in Si, Ge, GaAs and InP by 19%, and the traceless dipoles of 6 defects in Si and diamond by 26%, with every clear sign right. Most of those levels' shifts are largely the band's own. No other host was checked, and so no oxide or nitride."], "members": [{"member": "Ge on a site of Ga", "note": "In the search this pair lay above its separated parts at every Fermi level, so it isn't bound, and would last only while they can't move.", "HSE06": 23.8, "DD-r²SCAN": 23.0, "r²SCAN": 22.9}, {"member": "Hf on a site of Ga", "note": "In the search this pair lay above its separated parts at every Fermi level, so it isn't bound, and would last only while they can't move.", "HSE06": 30.5, "DD-r²SCAN": 29.8, "r²SCAN": 29.2}, {"member": "Ti on a site of Ga", "note": "In the search this pair lay above its separated parts at every Fermi level, so it isn't bound, and would last only while they can't move.", "HSE06": 24.0, "DD-r²SCAN": 23.6, "r²SCAN": 23.1}, {"member": "Zr on a site of Ga", "note": "In the search this pair lay above its separated parts at every Fermi level, so it isn't bound, and would last only while they can't move.", "HSE06": 30.9, "DD-r²SCAN": 30.3, "r²SCAN": 30.0}], "agreement": {"margin": 0.7, "all methods": {"on_each_member's_sign": {"agree": 4, "disagree": 0}, "on_each_pair's_order": {"agree": 4, "disagree": 0, "too_close_to_tell": 2}}, "DD-r²SCAN against HSE06": {"on_each_member's_sign": {"agree": 4, "disagree": 0}, "on_each_pair's_order": {"agree": 4, "disagree": 0, "too_close_to_tell": 2}, "mean_difference": -0.625, "mean_absolute_difference_as_percent_of_the_mean_size": 2.3, "mean_absolute_difference_in_changes_between_members_as_percent_of_their_mean_size": 4.7}, "r²SCAN against HSE06": {"on_each_member's_sign": {"agree": 4, "disagree": 0}, "on_each_pair's_order": {"agree": 4, "disagree": 0, "too_close_to_tell": 2}, "mean_difference": -1.0, "mean_absolute_difference_as_percent_of_the_mean_size": 3.7, "mean_absolute_difference_in_changes_between_members_as_percent_of_their_mean_size": 4.3}}}]}